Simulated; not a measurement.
{"formula": "YMnC2", "space_group": "P6_3/mmc", "property": "Bader charges", "method": {"name": "r²SCAN, with Bader's analysis of the density", "program": "our DFT code", "known_error": "In our tests on over 100 crystals, our DFT code's and VASP's mean charges of an element differed by 0.01 e in the median, and by about 0.3 e at most, in perchlorates, where our DFT code's match a calculation with all the electrons."}, "notes": ["A Bader charge is not an oxidation state: in a salt it's usually smaller, and in an alloy it also counts how the atoms share the space.", "Our own script averages the atoms' charges, and gives any maximum of the density on a bond between two like atoms of a non-metal or metalloid to those atoms.", "Electrons between the atoms, as in an electride, count as an atom's unless the density has a maximum there.", "The remaining notes are on the crystal's structure and ground state.", "r²SCAN can give a metal moments that are too large, or that the real one lacks, and can choose the wrong order."], "caution": "The crystal's structure or ground state is in some doubt; see the notes after the results.", "structure": {"cell": {"a": 3.492, "c": 9.368}, "sites": [["Y", "2a", 0, 0, 0], ["Mn", "2c", "1/3", "2/3", 0.25], ["C", "4f", "1/3", "2/3", 0.6722]], "relaxed_in": "r²SCAN", "starting_structure": "a guess, made by putting other elements into a known structure and scaling its cell"}, "values": {"mean_charges_e": {"Y": 1.76, "Mn": 0.84, "C": -1.3}, "mean_basin_volumes_Å3": {"Y": 13.7, "Mn": 11.2, "C": 12.3}}, "ground_state": {"method": "r²SCAN", "program": "our DFT code", "energy_above_hull_meV_per_atom": 38, "magnetic_order": "antiferromagnetic"}, "notes_on_the_results": {"notes": ["The remaining notes are on the crystal's structure and ground state.", "The crystal lies 38 meV per atom above another structure of this formula, one built by analogy with a form of YNiC₂, in space group Amm2."]}, "run_times": {"this_property": ["Our DFT code, r²SCAN single point with Bader charges (16 atoms, 588 k-points, spin-polarised): 26 s on 16 vCPUs (Intel Xeon)."]}}